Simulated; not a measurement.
{"formula": "Ag5(AsO4)Se", "space_group": "P4/nmm", "property": "effective masses", "method": {"name": "r²SCAN without spin–orbit coupling or phonons, as the bare bands' conductivity masses, averaged over each edge's carriers at 300 K", "program": "The DFT code and BoltzTraP2 26.3.1"}, "notes": ["A carrier's mass is the harmonic mean over directions.", "The distance to the next band is the least at one k-point, among the states within 0.1 eV of the edge.", "The remaining notes are on the crystal's structure and ground state.", "r²SCAN puts Cu's and Ag's filled d levels too high, so such a compound's gap is typically 0.8 to 1.5 eV too narrow, and can close."], "caution": "Some of these results are doubtful; see the notes after them.", "values": {"electron_mass_mₑ": 0.23, "electron_masses_by_direction_mₑ": {"in the ab plane": 0.23, "along c": 0.25}, "electron_density_of_states_mass_mₑ": 0.22, "effective_density_of_conduction_states_at_300_K_per_cm3": 2.6e+18, "conduction_bottom_at": "Γ", "distance_to_the_next_conduction_band_eV": 1.81, "hole_mass_mₑ": 0.75, "hole_masses_by_direction_mₑ": {"in the ab plane": 0.61, "along c": 1.4}, "hole_density_of_states_mass_mₑ": 1.9, "effective_density_of_valence_states_at_300_K_per_cm3": 6.7e+19, "valence_top_at": "M", "distance_to_the_next_valence_band_eV": 0.0}, "structure": {"origin_choice": 2, "cell": {"a": 7.018, "c": 7.299}, "sites": [["Ag", "2c", 0.25, 0.25, 0.0299], ["Ag", "8j", 0.0346, 0.0346, 0.3056], ["As", "2a", 0.75, 0.25, 0], ["O", "8i", 0.25, 0.5525, 0.8654], ["Se", "2c", 0.25, 0.25, 0.5016]], "relaxed_in": "r²SCAN", "starting_structure": "a guess, made by putting other elements into another crystal's structure, and relaxing or resizing it with learned potentials"}, "ground_state": {"method": "r²SCAN", "program": "dft", "energy_above_hull_meV_per_atom": 0, "magnetic_order": "none"}, "notes_on_the_results": {"notes": ["Two bands meet at the valence top, to within 5 meV.", "The gap of these bands, 0.38 eV, is well under HSE06's with spin–orbit coupling, 1.11, so a light band's mass is probably too light."], "on_the_method": {"known_error": "These bands' gap is far from HSE06's, which our tests don't cover, and a light band's mass can then be off by a factor of two or more."}}, "run_times": {"this_property": ["r²SCAN single point with band energies, 6 runs (22 atoms, 108 k-points): from 11 s (bands at 24 k-points) to 63 s (bands at 320 k-points) on 16 vCPUs (AMD EPYC), summing to 4.1 min.", "r²SCAN single point with band energies (22 atoms, 108 k-points, bands at 1 k-point): 18 s on 4 vCPUs (AMD EPYC).", "BoltzTraP2, band interpolation and Boltzmann transport (22 atoms, 3 bands, 619 irreducible k-points): 10 s on 4 vCPUs (AMD EPYC).", "Together these used 68 vCPU-minutes."]}}